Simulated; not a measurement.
{"property": "cleavage", "host": "SiO2", "host_structure": "α-quartz", "plane": "(0 1 -1 1)", "series": ["The cleavage of α-quartz SiO2", "The cleavage of α-quartz crystals on (0 1 -1 1)"], "definition": "The work of separation is the energy to part the crystal at a cut, per unit area, and so is the sum of the two new faces' energies. The rigid one moves the two sides apart with no atom relaxed, and the traction is its slope with the opening. The cut is the one with the lowest relaxed work that was found in the plane's own cell, and the lowest work also counts any wider cell that was searched. Griffith's toughness is the stress intensity at which a sharp mode-I crack on this plane releases the lowest work, by anisotropic elasticity in plane strain. It is given as a range over the directions of the crack's front. It leaves out lattice trapping and plastic flow, so a ductile metal's real toughness is far higher. The z axis is the plane's normal, so a slab's upper face is (0 1 -1 1).", "method": "r²SCAN in VASP 6.6.1 (a patched build), on 45 atoms that are 16.7 Å thick, in a cell of 4.91 × 7.31 Å at 70°, with about 12.5 Å of vacuum once they're apart. The learned potential PET-MAD ranked 21 cuts of the plane's own cell, and searched the lowest for other forms, in 186 relaxations from shakes and bursts of heat. It searched 2 doubled cells likewise, for reconstructions and stepped cuts, in 2670 more. r²SCAN then relaxed the starts that are listed, and every value and structure here is DFT's. No atom was added or removed, and a reconstruction of a longer period would be missed. Forms in which N or O pairs as in a molecule were left out, where there was any other. Proposed forms in which a layer peels off were left out, since in a metastable crystal they begin another phase. So were clean faces on which the search's heat or hard shakes had put an atom on another element's site, or sunk one metal below another, which takes diffusion. The slab's middle, with 11 of its atoms, was held as in the crystal. The rest was relaxed on 8 k-points, and the energy is on 15 k-points, with Gaussian smearing of 0.07 eV and, where its faces differ, a dipole correction. A relaxation had that only if the slab has a gap and its two vacuum levels differ by over 1 eV. The closed cell has the same points in the plane, and its cut was opened by lengthening its third vector. All values are from plane waves to 600 eV and the PAW datasets Si and O_GW_new. Stresses were corrected for the basis's Pulay stress. Moments, parallel on each face, were tried on the atoms that lose bonds, in the rigid cut and in any low slab with a gap under 0.6 eV. A magnetic state is given if it's over 4 meV lower, so where moments are just setting in, a traction can be too high by a few per cent of the peak. PBEsol and r²SCAN+rVV10 repeated the key energies, and the traction at r²SCAN's peak, as single points on its structures, strained to their own lattices, but for r²SCAN+rVV10, which is on r²SCAN's. HSE06 repeated the relaxed work on the unstrained structures and 8 k-points, with r²SCAN's change to the finer mesh added. The other functionals had the starting moments of r²SCAN's magnetic states, and tried no others. Bader's charges are from critic2. Neighbours are listed out to 1.97 Å, or to 1.22 times the nearest one's distance if that is more, and gaps are those on the k-mesh. There is no spin–orbit coupling, zero-point motion or temperature.", "known_errors": "On the cases calculated so far, the main method missed its check against published measurements, most of them taken from abstracts or at second hand: Griffith's toughness was off by 31% (0.18 MPa√m) at the median of 37 measured planes of brittle crystals, and too low in 25, and the order was right in 92% of the pairs whose measurements differ by over 30%. The plane of lowest toughness was one that is seen to cleave most readily in 36 of 47 crystals. In a sample of planes, a finer k-mesh or a thicker slab moved the work by under 1%, but by 3% where a face reconstructs deeply. Single points in a second code, our DFT code, on the same structures gave most works within 2%, and all within about 4%. With dispersion a slab still attracts its images: twice the vacuum raised such functionals' works by up to 0.013 J/m², which is 3% of a layered crystal's. A harder search of the wider cells was then added wherever a wider form competes, except in metallic elements, but such a plane may have a still lower one. The traction is that of the cut of the lowest rigid work, and on the learned potential another cut's peak is over 10% lower in 4% of planes.", "doubts": ["Some of these results are doubtful; see the notes after them."], "rigid_work_of_separation_J_per_m2": {"r2SCAN": 5.83, "PBEsol": 5.52, "r2SCAN+rVV10": 6.04}, "relaxed_work_of_separation_J_per_m2": {"r2SCAN": 2.38, "PBEsol": 2.05, "r2SCAN+rVV10": 2.56, "HSE06": 2.26}, "relaxed_work_of_separation_in_a_wider_cell_J_per_m2": {"r2SCAN": 2.29, "PBEsol": 1.996, "r2SCAN+rVV10": 2.48, "HSE06": 2.2}, "agreement_on_the_lowest_work": "The methods span 0.484 J/m², or 22% of their mean size.", "peak_traction_GPa": {"r2SCAN": 45.4, "PBEsol": 42.2, "r2SCAN+rVV10": 46.1}, "agreement_on_the_traction": "The methods span 3.9 GPa, or 9% of their mean size.", "opening_at_the_peak_r2SCAN_ang": 0.45, "Griffith_toughness_r2SCAN_MPa_sqrt_m": [0.47, 0.495], "stiffness_along_the_normal_r2SCAN_GPa": 132, "cut": {"bonds_broken_in_the_cell": "2 Si–O of 1.61 Å", "outermost_atoms": "1 O on both faces", "gap_between_its_atomic_planes_ang": 0.94, "bonds_broken_per_nm2": 5.9, "rigid_work_per_broken_bond_r2SCAN_eV": 6.15}, "perfect_crystal_r2SCAN": {"space_group": "P3_121 (152)", "conventional_cell_to_which_the_indices_refer": {"a_ang": 4.915, "c_ang": 5.412, "gamma": 120.0}, "gap_eV": 6.62, "atoms": [{"element": "O", "neighbours_ang": "2 Si at 1.615", "bader_charge_e": -1.63}, {"element": "Si", "neighbours_ang": "4 O at 1.615", "bader_charge_e": 3.27}]}, "rigid_opening_r2SCAN": {"columns": ["opening_ang", "energy_J_per_m2", "traction_GPa", "gap_eV", "largest_moment_muB"], "rows": ["0 | 0.0 | 0.0 | 6.63 | –", "0.15 | 0.255 | 30.1 | 6.46 | –", "0.3 | 0.815 | 42.4 | 6.08 | –", "0.45 | 1.482 | 45.4 | 5.51 | –", "0.6 | 2.154 | 43.7 | 4.76 | –", "0.8 | 2.976 | 38.3 | 3.7 | –", "1.05 | 3.834 | 30.4 | 2.55 | –", "1.4 | 4.716 | 20.5 | 1.43 | –", "1.9 | 5.375 | 7.92 | 0.69 | 0.38", "2.6 | 5.692 | 2.37 | 0.24 | 0.5", "3.6 | 5.806 | 0.29 | 0.04 | 0.54", "apart | 5.826 | – | 0.0 | 0.55"]}, "starts_on_the_coarser_mesh_r2SCAN": [{"start": "the rigid cut", "cut": {"bonds_broken_in_the_cell": "2 Si–O of 1.61 Å, 2 Si–O of 1.62 Å", "outermost_atoms": "1 Si on the upper face and 1 O on the lower", "shape": "the sides interlock by 1.18 Å"}, "work_J_per_m2": 3.44, "ended": "with atoms on other sites"}, {"start": "the potential's lowest", "cut": {"bonds_broken_in_the_cell": "2 Si–O of 1.61 Å, 2 Si–O of 1.62 Å", "outermost_atoms": "1 Si on the upper face and 1 O on the lower", "shape": "the sides interlock by 1.18 Å"}, "work_J_per_m2": 3.31, "ended": "with atoms on other sites"}, {"start": "another start's end, with its atoms renumbered", "cut": {"bonds_broken_in_the_cell": "2 Si–O of 1.61 Å, 2 Si–O of 1.62 Å", "outermost_atoms": "1 Si on the upper face and 1 O on the lower", "shape": "the sides interlock by 1.18 Å"}, "work_J_per_m2": 3.44}, {"start": "the rigid cut", "work_J_per_m2": 4.7}, {"start": "the rigid cut", "cut": {"bonds_broken_in_the_cell": "4 Si–O of 1.62 Å", "outermost_atoms": "1 O on both faces", "shape": "the sides interlock by 0.05 Å"}, "work_J_per_m2": 4.8}, {"start": "another start's end, with its atoms renumbered", "cut": {"bonds_broken_in_the_cell": "2 Si–O of 1.61 Å, 2 Si–O of 1.62 Å", "outermost_atoms": "1 Si on the upper face and 1 O on the lower", "shape": "the sides interlock by 1.18 Å"}, "work_J_per_m2": 3.31}, {"start": "the potential's lowest", "work_J_per_m2": 2.38, "ended": "as the one given"}, {"start": "the potential's lowest", "cut": {"bonds_broken_in_the_cell": "4 Si–O of 1.62 Å", "outermost_atoms": "1 O on both faces", "shape": "the sides interlock by 0.05 Å"}, "work_J_per_m2": 4.72}, {"start": "a shake of the best", "work_J_per_m2": 2.38}, {"start": "the potential's lowest", "cells": 2, "cut": "another, which is stepped", "work_J_per_m2": 2.29, "ended": "as the one given"}, {"start": "a shake of the best", "cells": 2, "cut": "another, which is stepped", "work_J_per_m2": 2.29}], "relaxed_slab_r2SCAN": {"slab_gap_eV": 6.19, "ionisation_energy_of_the_highest_filled_level_which_may_be_a_surface_state_eV": 8.35, "outermost_atoms_of_either_face": [{"element": "O", "depth_ang": 0.0, "moved_outwards_ang": -0.14, "moved_sideways_ang": 2.57, "neighbours_ang": "2 Si at 1.672", "bader_charge_e": -1.6}, {"element": "O", "depth_ang": 0.71, "moved_outwards_ang": 0.81, "moved_sideways_ang": 0.85, "neighbours_ang": "1 Si at 1.611, 1 Si at 1.629", "bader_charge_e": -1.62}, {"element": "Si", "depth_ang": 0.92, "moved_outwards_ang": -0.52, "moved_sideways_ang": 0.4, "neighbours_ang": "2 O at 1.612, 1 O at 1.652, 1 O at 1.674", "bader_charge_e": 3.23}, {"element": "O", "depth_ang": 0.93, "moved_outwards_ang": -0.33, "moved_sideways_ang": 1.01, "neighbours_ang": "2 Si at 1.613", "bader_charge_e": -1.63}, {"element": "O", "depth_ang": 1.22, "moved_outwards_ang": 0.35, "moved_sideways_ang": 0.28, "neighbours_ang": "1 Si at 1.613, 1 Si at 1.626", "bader_charge_e": -1.63}], "structure": {"cell_ang": [[4.915, 0.0, 0.0], [2.457, 6.885, 0.0], [0.0, 0.0, 28.3]], "atoms_ang": ["O 0.946 0.213 6.388", "Si 1.590 1.458 7.304", "O 1.531 0.463 8.622", "O 0.630 2.752 7.322", "Si 0.744 -0.725 7.753", "O -1.861 2.100 7.102", "O 1.349 -2.213 7.610", "Si 1.617 -3.792 7.892", "O -0.717 -0.865 8.457", "O 1.590 -4.117 9.483", "Si 3.993 -1.085 10.075", "O 3.544 -2.616 10.304", "O 3.001 -0.009 10.739", "Si 2.570 -3.825 10.758", "O 0.517 -0.882 10.767", "O 3.441 -5.133 11.169", "Si 3.980 -6.658 11.362", "O 1.678 -3.299 11.998", "O 4.135 -7.021 12.941", "Si 6.066 -3.659 13.479", "O 6.007 -5.267 13.630", "O 4.602 -3.015 13.684", "Si 5.070 -6.475 14.142", "O 2.144 -3.051 14.601", "O 6.007 -7.683 14.655", "Si 6.066 -9.292 14.806", "O 4.135 -5.930 15.344", "O 6.592 -9.652 16.287", "Si 8.895 -6.293 16.923", "O 8.355 -7.817 17.116", "O 7.889 -5.184 17.518", "Si 7.485 -9.126 17.527", "O 5.458 -6.056 17.546", "O 8.458 -10.335 17.981", "Si 8.907 -11.865 18.210", "O 6.504 -8.834 18.802", "O 9.112 -12.086 19.828", "Si 11.446 -9.159 20.393", "O 11.178 -10.738 20.675", "O 10.425 -8.166 21.183", "Si 10.573 -12.226 20.532", "O 8.002 -8.818 20.963", "O 11.361 -13.414 19.663", "Si 11.419 -14.409 20.981", "O 10.775 -13.164 21.897"]}}, "slab_in_the_wider_cell_r2SCAN": {"cell": "7.31 × 9.83 Å at 110°", "sort": "a stepped cut, which shares the atoms otherwise between the sides", "slab_gap_eV": 5.94, "ionisation_energy_of_the_highest_filled_level_which_may_be_a_surface_state_eV": {"upper_face": 8.21, "lower_face": 8.45}, "outermost_atoms_of_the_upper_face": [{"element": "O", "depth_ang": 0.0, "neighbours_ang": "2 Si at 1.671", "bader_charge_e": -1.6}, {"element": "O", "depth_ang": 0.85, "neighbours_ang": "1 Si at 1.616, 1 Si at 1.626", "bader_charge_e": -1.62}, {"element": "O", "depth_ang": 0.94, "neighbours_ang": "1 Si at 1.640, 1 Si at 1.654", "bader_charge_e": -1.61}, {"element": "Si", "depth_ang": 1.09, "neighbours_ang": "2 O at 1.621, 2 O at 1.667", "bader_charge_e": 3.23}, {"element": "Si", "depth_ang": 1.15, "neighbours_ang": "1 O at 1.602, 1 O at 1.640, 2 O at 1.675", "bader_charge_e": 3.23}], "outermost_atoms_of_the_lower_face": [{"element": "O", "depth_ang": 0.0, "neighbours_ang": "1 Si at 1.655, 1 Si at 1.668", "bader_charge_e": -1.6}, {"element": "O", "depth_ang": 0.9, "neighbours_ang": "1 Si at 1.606, 1 Si at 1.623", "bader_charge_e": -1.62}, {"element": "Si", "depth_ang": 1.09, "neighbours_ang": "2 O at 1.608, 1 O at 1.655, 1 O at 1.670", "bader_charge_e": 3.22}, {"element": "O", "depth_ang": 1.23, "neighbours_ang": "2 Si at 1.611", "bader_charge_e": -1.63}, {"element": "Si", "depth_ang": 1.26, "neighbours_ang": "2 O at 1.611, 2 O at 1.667", "bader_charge_e": 3.23}], "structure": {"cell_ang": [[2.457, 6.885, 0.0], [-9.829, 0.0, 0.0], [0.0, 0.0, 30.2]], "atoms_ang": ["O -3.766 2.058 8.888", "O 1.289 2.766 8.832", "O 0.334 -2.132 8.270", "O 3.868 -2.347 7.848", "Si 0.375 -3.645 8.876", "Si 4.428 -3.855 7.812", "O -3.722 2.269 6.548", "O 4.284 -0.708 9.892", "O 1.115 -3.874 10.340", "O 2.147 -0.375 8.506", "Si -0.227 2.217 8.833", "Si 5.049 1.611 7.638", "O -0.157 0.732 8.142", "O 4.648 0.067 7.449", "O -1.337 3.007 7.931", "O 3.644 2.383 7.779", "Si 0.550 -0.608 8.749", "Si 3.700 -0.850 8.395", "O -0.388 -0.535 12.592", "O 4.650 -0.860 12.416", "O 2.957 -5.315 11.921", "O 8.382 -5.144 12.182", "Si 3.498 -6.780 12.396", "Si 8.453 -6.740 12.453", "O -0.240 -0.600 10.165", "O 6.592 -3.299 12.941", "O 4.135 -7.020 13.884", "O 6.653 -4.454 10.392", "Si 3.597 -1.236 11.260", "Si 8.574 -1.050 11.332", "O 3.408 -2.832 11.116", "O 8.404 -2.651 11.263", "O 2.149 -0.522 11.424", "O 7.113 -0.352 11.339", "Si 2.260 -3.895 11.537", "Si 7.470 -3.897 11.702", "O 2.144 -3.051 15.544", "O 7.059 -3.051 15.544", "O 6.007 -7.683 15.598", "O 10.922 -7.683 15.598", "Si 6.066 -9.292 15.749", "Si 10.980 -9.292 15.749", "O 1.678 -3.299 12.941", "O 9.050 -5.930 16.287", "O 6.592 -9.651 17.230", "O 9.050 -7.020 13.884", "Si 6.066 -3.658 14.422", "Si 10.980 -3.658 14.422", "O 6.007 -5.267 14.573", "O 10.922 -5.267 14.573", "O 4.602 -3.014 14.627", "O 9.516 -3.014 14.627", "Si 5.070 -6.475 15.085", "Si 9.984 -6.475 15.085", "O 4.706 -5.589 18.788", "O 9.627 -5.625 18.808", "O 8.233 -10.138 19.192", "O 13.295 -10.123 19.001", "Si 8.573 -11.730 19.031", "Si 13.516 -11.757 18.986", "O 4.135 -5.930 16.287", "O 11.085 -8.565 19.693", "O 9.404 -12.288 20.320", "O 11.507 -9.651 17.230", "Si 8.458 -6.120 17.773", "Si 13.382 -6.099 17.769", "O 8.104 -7.672 18.157", "O 12.996 -7.636 18.123", "O 7.119 -5.200 17.717", "O 12.051 -5.164 17.814", "Si 7.244 -8.993 18.558", "Si 12.207 -8.990 18.545", "O 6.490 -7.507 21.898", "O 11.495 -7.307 22.013", "O 10.666 -12.184 22.596", "O 14.925 -12.100 22.503", "Si 10.168 -13.205 21.432", "Si 14.995 -13.344 21.415", "O 6.044 -8.608 19.599", "O 12.646 -11.148 21.207", "O 10.267 -17.408 23.441", "O 14.467 -12.561 20.083", "Si 10.441 -8.207 21.174", "Si 15.167 -8.235 21.023", "O 10.434 -9.632 21.995", "O 14.752 -9.571 21.835", "O 9.013 -7.348 21.203", "O 13.859 -7.261 20.907", "Si 11.490 -10.814 22.355", "Si 13.892 -10.844 22.288"]}}, "notes_on_the_results": {"doubts": ["Atoms over 2 Å below the narrow slab's faces moved by up to 1.1 Å, which in a metastable crystal may begin another phase. Part of the gain would then be the crystal's, and grow with the slab's thickness.", "Even in the plane's own cell, the clean faces are a reconstruction that the search found, and which may need heat to form. Relaxed as they were cut, their work without spin is 1.07 J/m², or 45%, higher.", "The wider slab's relaxation reaches its held middle, whose bonds changed by up to 2.3% and whose forces reach 2.1 eV/Å. So a thicker slab may give a lower work."]}, "run_times": ["r²SCAN relaxation of the crystal, in VASP (9 atoms): 170 s on 32 vCPUs (AMD EPYC).", "a search of cuts and their faces on the learned potential PET-MAD (45 atoms): 803 s on 16 vCPUs (AMD EPYC).", "r²SCAN relaxation of a slab, in VASP, 10 runs (45 to 90 atoms): 323 to 18,152 s each on 32 vCPUs (AMD EPYC, Intel Xeon).", "r²SCAN relaxation of a slab, from a shake, in VASP, 2 runs (45 to 90 atoms): 3,837 to 7,010 s each on 32 vCPUs (AMD EPYC).", "r²SCAN single point of a slab, in VASP, 10 runs (45 to 90 atoms): 258 to 2,981 s each on 32 vCPUs (AMD EPYC, Intel Xeon).", "r²SCAN single point of the closed cell, in VASP, 2 runs (45 atoms): 57 to 203 s each on 32 vCPUs (AMD EPYC, Intel Xeon).", "r²SCAN single point of a partly opened cut, in VASP, 10 runs (45 atoms): 145 to 3,490 s each on 32 vCPUs (AMD EPYC, Intel Xeon).", "PBEsol relaxation of the crystal, in VASP (9 atoms): 65 s on 32 vCPUs (AMD EPYC).", "PBEsol single point of the closed cell, in VASP (45 atoms): 52 s on 32 vCPUs (Intel Xeon).", "PBEsol single point of a slab, in VASP, 5 runs (45 to 90 atoms): 221 to 1,723 s each on 32 vCPUs (AMD EPYC).", "PBEsol single point of a partly opened cut, in VASP (45 atoms): 107 s on 32 vCPUs (AMD EPYC).", "r²SCAN+rVV10 single point of the closed cell, in VASP (45 atoms): 109 s on 32 vCPUs (Intel Xeon).", "r²SCAN+rVV10 single point of a slab, in VASP, 4 runs (45 to 90 atoms): 251 to 4,651 s each on 32 vCPUs (AMD EPYC, Intel Xeon).", "r²SCAN+rVV10 single point of a partly opened cut, in VASP (45 atoms): 209 s on 32 vCPUs (AMD EPYC).", "HSE06 single point of the closed cell, in VASP (45 atoms): 1,553 s on 32 vCPUs (AMD EPYC).", "HSE06 single point of a slab, in VASP, 3 runs (45 to 90 atoms): 1,662 to 18,051 s each on 32 vCPUs (AMD EPYC, Intel Xeon).", "a search of faces in a wider cell on the learned potential PET-MAD, 4 runs (90 atoms): 4,016 to 10,022 s each on 16 vCPUs (AMD EPYC).", "r²SCAN phonons and stiffness of the unstrained crystal, in VASP (36 atoms): 1,230 s on 32 vCPUs (AMD EPYC)."]}